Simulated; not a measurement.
{"formula": "LaBiTe", "space_group": "Pnma", "property": "band gap", "method": {"name": "HSE06, without phonons or spin–orbit coupling, but for the values that name the coupling", "program": "dft", "known_error": "In our tests on 27 semiconductors to which it gave under 1 eV, HSE06 missed the measured gap by 0.2 eV on average."}, "notes": ["HSE06's band edges were sought on its k-mesh, at points where the ground state's bands lie at or near their edges, and where its own levels pointed to a narrower gap. So a place that symmetry doesn't fix is usually taken from those bands, and is only rough.", "The change that spin–orbit coupling makes to the gap is from HSE06 made self-consistent with it.", "In our tests on 16 gaps under 4 eV, HSE06 with the coupling was 0.2 eV narrower than measured on average, and it can be 1 eV narrower in an ionic crystal.", "Coordinates of k are in the reciprocal axes of the conventional cell.", "The remaining notes are on the crystal's structure and ground state.", "The ground state's two gaps alone don't show whether spin–orbit coupling has inverted the bands."], "caution": "Some of these results are doubtful; see the notes after them.", "values": {"band_gap_eV": 0.44, "gap_type": "indirect", "valence_top_at": "near k = (0.3, 0, 0)", "conduction_bottom_at": "Γ", "least_direct_gap_eV": 0.75, "least_direct_gap_at": "Γ", "band_gap_with_spin_orbit_eV": 0.3, "least_direct_gap_with_spin_orbit_eV": 0.5}, "structure": {"cell": {"a": 8.122, "b": 4.439, "c": 10.893}, "sites": [["La", "4c", 0.2124, 0.25, 0.1555], ["Bi", "4c", 0.1119, 0.25, 0.4554], ["Te", "4c", 0.0871, 0.25, 0.8405]], "relaxed_in": "r²SCAN+rVV10", "starting_structure": "a guess, made by putting other elements into a known structure and scaling its cell"}, "ground_state": {"method": "r²SCAN+rVV10", "program": "dft", "energy_above_hull_meV_per_atom": 45, "band_gap_eV": 0.36, "band_gap_with_spin_orbit_eV": 0.26, "magnetic_order": "none"}, "notes_on_the_results": {"notes": ["At their nearest, the two edges' k-points lie 0.23 Å⁻¹ apart.", "In so narrow a gap the coupling may have inverted the bands, which this calculation doesn't check.", "The remaining notes are on the crystal's structure and ground state.", "The crystal lies 45 meV per atom above another structure of this formula, one built by analogy with a form of LaSbTe, in space group P4/nmm."]}, "run_times": {"this_property": ["HSE06 single point with band energies, 3 runs (12 atoms): from 18 s (8 k-points, bands at 4 k-points) to 54 s (54 k-points, bands at 5 k-points) on 16 vCPUs (Intel Xeon), summing to 1.8 min.", "HSE06+SOC single point with band energies, 2 runs (12 atoms, 30 k-points): 4.3 min (bands at 1 k-point) and 5.2 min (bands at 7 k-points) on 32 vCPUs (Intel Xeon).", "Together these used 5.5 vCPU-hours."]}}